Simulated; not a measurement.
{"material": "Pm-3m RbCaF₃(100) on I23 Bi₁₂GeO₂₀(100)", "family": "junctions of semiconductors and insulators", "design": {"substrate": "Bi12GeO20", "film": "RbCaF3", "fit": 1}, "method": "One abrupt interface between two stoichiometric slabs in vacuum, at 0 K, with the film strained to the substrate. Indices are on the axes of each space group's standard setting. Each crystal was relaxed beforehand in r²SCAN+rVV10 in VASP. The learned potential PET-MAD ranked its faces and endings, and with D3 chose the arrangement, and but for magnetic metals and some other magnets set the film's thinning and inner displacements and each slab's far face, which DFT holds as they are. r²SCAN+rVV10 in our DFT code (PAW, 480 eV, dipole correction) relaxed up to 6 Å on each side of the interface, and the same atoms of each slab alone, for up to three pairs of endings. The values are those of the pair with the highest work of separation less the cost of its two cuts, which is the potential's less what the bare slabs gain in DFT. That pair's bare substrate is then looked up in a table, made once beforehand, of the slabs that this library's calculations relaxed for the same cut of that face. The lowest in the same cell and on the same k-mesh is taken, unless one on another mesh, or in a smaller cell that tiles this one, is clearly lower. Any with more paired anions is passed over. The table's slab is run as it stands, in this cell and on this k-mesh, and here it's 0.13 J/m² lower than the search's own. So the work of separation, the substrate's bare levels and the dipole are that slab's. The bare film is the search's own, and may not be its lowest. The field that carries the joined cell's band edges to the interface is still fitted with the search's own slab. Band edges are those of the unstrained bulk crystals in HSE06, plus any spin–orbit shift, lined up by the atoms' potentials in each slab's middle, and followed to the interface along any field there. The spin–orbit shifts of Bi₁₂GeO₂₀ are HSE06's own, on that build. They're how far the whole zone's edges move, against the mean potential, when the coupling is turned on. The spin–orbit shifts of RbCaF₃ are from r²SCAN in VASP.", "check_against_measurements": {"summary": "The valence offsets were compared with published measurements on 103 pairs, whatever face was measured, and the conduction offsets on 40, many of them derived from measured gaps. They were 0.91 and 0.93 eV off (root mean square). Half of the valence offsets were within 0.38 eV, but 19 missed by over 1 eV, and the worst by 3.9 eV. Sorted afterwards, those with a face that is said to be made neutral by a partly filled plane, or with a warning of a field, did no better than predicting no change, and those with a gap of over 6 eV were about 1.2 eV off. The work and the dipole are unchecked. About a fifth of the library was added after this comparison: most of its magnets, ordered alloys and semimetals, every crystal of over 24 atoms, and those with Pr, Nd or a noble gas.", "properties": {"valence offset": {"bar": "missed, with a mean error in a change of 0.92 eV, against a bar of 0.35 and 1.76 for predicting no change", "least_change_taken_as_resolved": "0.95 eV"}, "conduction offset": {"bar": "missed, with a mean error in a change of 0.70 eV, against a bar of 0.35 and 1.42 for predicting no change", "least_change_taken_as_resolved": "0.95 eV"}}}, "warnings": ["Only those faces of Bi₁₂GeO₂₀ that have small cells were tried, so it may have one of lower energy.", "Nothing tests how far the two crystals would react in time, or whether this interface could be grown. Other faces, endings or oxygen contents can give very different values."], "caution": "Some of these results are doubtful; see the notes after them.", "substrate": {"formula": "Bi12GeO20", "space_group": "I23", "lattice_lengths_A": [10.113, 10.113, 10.113], "face": "(100)", "cells_in_the_ending": 1, "outer_planes_before_relaxing": "O₂, Bi₄O₂ at 0.5 Å, O₄ at 1.2 Å, Bi₄O₂ at 1.8 Å", "on_the_relaxed_bare_face": "each element's outermost atom lies at a depth of 0.0 Å for Bi, 0.3 Å for O and 3.9 Å for Ge", "hse06_gap_eV": 3.22, "r2scan_rvv10_gap_without_spin_orbit_coupling_eV": 2.82, "spin_orbit_coupling_included": true, "bare_ionisation_energy_eV": 5.65, "bare_electron_affinity_eV": 2.43}, "film": {"formula": "RbCaF3", "space_group": "Pm-3m", "lattice_lengths_A": [4.438, 4.438, 4.438], "face": "(100)", "cells_in_the_ending": 1, "outer_planes_before_relaxing": "CaF₂, RbF at 2.2 Å", "on_the_relaxed_bare_face": "each element's outermost atom lies at a depth of 0.0 Å for Ca, 0.0 Å for F and 2.1 Å for Rb", "note": "The lattice lengths are the unstrained crystal's, and the bare levels the strained film's.", "hse06_gap_eV": 8.72, "r2scan_rvv10_gap_without_spin_orbit_coupling_eV": 7.38, "spin_orbit_coupling_included": true, "bare_ionisation_energy_eV": 8.15, "bare_electron_affinity_eV": -0.57}, "fit": "5 cells of RbCaF₃(100) on 1 of Bi₁₂GeO₂₀(100), with [02-1] along [001], in 102.3 Å² and 257 atoms; the film is strained by +1.9% and +1.9% in the plane and −0.4% along its normal", "values": {"valence_offset_eV": -2.43, "conduction_offset_eV": 3.07, "work_of_separation_J_per_m2": 0.57, "shortest_distance_across_A": 2.28, "interface_dipole_eV": 0.07, "alignment": "straddling (type I), with the lower conduction edge in Bi₁₂GeO₂₀ and the higher valence edge in Bi₁₂GeO₂₀"}, "standard_errors": {}, "definitions": {"valence_offset_eV": "The film's valence edge less the substrate's.", "conduction_offset_eV": "The film's conduction edge less the substrate's.", "work_of_separation_J_per_m2": "The energy to part the interface into two relaxed slabs, with the film still strained.", "shortest_distance_across_A": "The shortest distance between an atom of the substrate and one of the film.", "interface_dipole_eV": "How far joining raises the film's levels against the substrate's, from where a common vacuum level puts them."}, "search": ["the learned potential PET-MAD, with D3's dispersion, relaxed 64 placings of 4 pairs of endings, and has a work of separation of 0.74 J/m² for this one, against its own bare slabs", "Bi₁₂GeO₂₀ ends, before relaxing and in one cell of its face, in O₂, Bi₄O₂ at 0.5 Å, O₄ at 1.2 Å, Bi₄O₂ at 1.8 Å", "RbCaF₃ ends, before relaxing and in one cell of its face, in CaF₂, RbF at 2.2 Å"], "other_endings": ["with Bi₁₂GeO₂₀ ending in O₂, Bi₂GeO₄ at 1.0 Å, Bi₂ at 1.2 Å, O₂ at 2.0 Å, the search's own cells rank 0.10 J/m² behind in the same DFT, and that pair was taken no further", "with RbCaF₃ ending in RbF, CaF₂ at 2.2 Å, the search's own cells rank 0.20 J/m² behind in the same DFT, and that pair was taken no further"], "bonding": "shortest distance across 2.28 Å (Ca–O, the film's atom first); contacts within 1.17 times their covalent radii and 0.7 Å of both atoms' shortest: Ca–O 4.9 per nm² at 2.28–2.55 Å", "structure": {"cell_A": [[10.113, 0.0, 0.0], [0.0, 10.113, 0.0], [0.0, 0.0, 56.0]], "symbols": "O O Bi Bi O O Ge O O Bi Bi O O O O Bi Bi Bi Bi O O O O O O O O Bi Bi Bi Bi O O O O Bi Bi O O Ge O O Bi Bi O O O O Bi Bi Bi Bi O O O O O O O O Bi Bi Bi Bi O O O O Bi Bi O O Ge O O Bi Bi O O O O Bi Bi Bi Bi O O O O O O O O Bi Bi Bi Bi O O O O Bi Bi O O Ge O O Bi Bi O O O O Bi Bi Bi Bi O O O O O O O O Bi Bi Bi Bi O O Rb F Ca F F Rb F Ca F F Rb F Ca F F Rb F Ca F F Rb F Ca F F Rb F Ca F F Rb F Ca F F Rb F Ca F F Rb F Ca F F Rb F Ca F F Rb F Ca F F Rb F Ca F F Rb F Ca F F Rb F Ca F F Rb F Ca F F Rb F Ca F F Rb F Ca F F Rb F Ca F F Rb F Ca F F Rb F Ca F F Rb F Ca F F Rb F Ca F F Rb F Ca F F Rb F Ca F F Rb F Ca F F", "substrate_atoms": 132, "positions_from_the_learned_potential_A": [[8.97, 1.0, 7.24], [1.14, 9.11, 7.24], [8.58, 6.89, 8.46], [1.54, 3.21, 8.46], [6.22, 2.24, 8.14], [3.9, 7.87, 8.14], [0.0, 10.11, 8.08], [3.36, 2.31, 8.65], [6.75, 7.79, 8.64], [1.97, 7.25, 8.07], [8.15, 2.86, 8.08], [9.19, 9.02, 9.15], [0.92, 1.1, 9.15], [2.46, 5.1, 9.31], [7.65, 5.0, 9.31], [3.31, 10.02, 9.77], [6.8, 0.09, 9.77], [4.95, 3.21, 9.72], [5.17, 6.89, 9.72], [1.92, 8.06, 10.05], [8.2, 2.05, 10.06], [9.6, 6.61, 10.39], [0.51, 3.51, 10.39], [4.98, 8.79, 10.64], [5.13, 1.32, 10.64], [6.86, 6.84, 11.35], [3.25, 3.27, 11.35], [9.95, 1.7, 11.32], [0.16, 8.41, 11.32], [8.11, 5.15, 11.37], [2.0, 4.96, 11.37], [7.62, 9.94, 11.72], [2.49, 0.17, 11.72], [3.97, 6.05, 12.13], [6.15, 4.06, 12.13], [3.29, 1.82, 12.97], [6.83, 8.29, 12.97], [1.35, 7.56, 13.0], [8.76, 2.56, 13.0], [5.06, 5.06, 13.12], [8.76, 7.56, 13.25], [1.35, 2.56, 13.25], [6.83, 1.82, 13.27], [3.29, 8.29, 13.27], [4.03, 4.03, 14.15], [6.08, 6.08, 14.15], [7.61, 0.12, 14.47], [2.5, 9.99, 14.47], [8.29, 4.9, 14.89], [1.82, 5.21, 14.89], [9.96, 8.34, 14.95], [0.15, 1.77, 14.95], [7.04, 3.08, 15.1], [3.08, 7.04, 15.1], [4.93, 1.35, 15.62], [5.18, 8.76, 15.62], [9.99, 3.71, 15.68], [0.12, 6.4, 15.68], [1.98, 1.98, 16.2], [8.13, 8.13, 16.2], [4.9, 6.83, 16.35], [5.21, 3.29, 16.35], [3.23, 0.15, 16.41], [6.88, 9.96, 16.41], [2.56, 4.93, 16.83], [7.56, 5.18, 16.83], [9.09, 1.02, 17.16], [1.02, 9.09, 17.16], [8.34, 6.88, 18.03], [1.77, 3.23, 18.03], [6.4, 2.5, 18.06], [3.71, 7.61, 18.06], [0.0, 0.0, 18.18], [3.71, 2.5, 18.3], [6.4, 7.61, 18.3], [1.77, 6.88, 18.33], [8.34, 3.23, 18.33], [9.09, 9.09, 19.2], [1.02, 1.02, 19.2], [2.56, 5.18, 19.53], [7.56, 4.93, 19.53], [3.23, 9.96, 19.95], [6.88, 0.15, 19.95], [4.9, 3.29, 20.0], [5.21, 6.83, 20.0], [1.98, 8.13, 20.16], [8.13, 1.98, 20.16], [9.99, 6.4, 20.68], [0.12, 3.71, 20.68], [4.93, 8.76, 20.74], [5.18, 1.35, 20.74], [7.04, 7.04, 21.26], [3.08, 3.08, 21.26], [9.96, 1.77, 21.41], [0.15, 8.34, 21.41], [8.29, 5.21, 21.46], [1.82, 4.9, 21.46], [7.67, 9.96, 21.83], [2.47, 0.17, 21.86], [4.0, 5.98, 22.26], [6.12, 4.06, 22.3], [3.27, 1.77, 23.09], [6.84, 8.35, 23.11], [1.37, 7.56, 23.07], [8.76, 2.6, 23.09], [5.03, 5.02, 23.29], [8.74, 7.53, 23.48], [1.35, 2.54, 23.44], [6.86, 1.81, 23.29], [3.29, 8.3, 23.37], [4.13, 3.94, 24.38], [5.92, 6.13, 24.36], [7.74, 0.09, 24.41], [2.6, 10.07, 24.52], [8.2, 4.69, 25.22], [2.02, 5.24, 25.28], [9.95, 8.16, 25.13], [0.21, 1.76, 25.1], [6.83, 2.82, 25.22], [3.19, 7.13, 25.2], [4.68, 1.08, 26.64], [5.64, 8.73, 25.57], [9.76, 3.51, 26.04], [0.11, 6.23, 25.82], [1.84, 1.93, 26.47], [8.4, 8.35, 26.59], [5.14, 6.81, 26.37], [5.08, 3.3, 26.52], [2.83, 0.08, 26.66], [7.08, 10.01, 26.4], [3.21, 5.13, 26.95], [6.88, 4.96, 26.82], [8.13, 1.39, 48.5], [7.11, 4.42, 48.76], [7.11, 4.43, 46.57], [9.14, 3.42, 46.53], [6.1, 2.4, 46.53], [8.12, 1.39, 44.32], [7.12, 4.42, 44.35], [7.11, 4.42, 42.15], [9.13, 3.41, 42.15], [6.1, 2.4, 42.15], [8.12, 1.39, 39.94], [7.11, 4.42, 39.94], [7.11, 4.42, 37.73], [9.13, 3.41, 37.73], [6.1, 2.4, 37.73], [8.12, 1.39, 35.52], [7.11, 4.42, 35.52], [7.11, 4.42, 33.32], [9.13, 3.41, 33.32], [6.1, 2.4, 33.32], [8.25, 1.4, 31.15], [6.9, 4.21, 31.16], [7.24, 4.58, 29.04], [9.13, 3.42, 29.26], [6.0, 2.55, 28.65], [0.04, 5.44, 48.5], [9.14, 8.46, 48.76], [9.13, 8.47, 46.57], [1.05, 7.46, 46.53], [8.12, 6.45, 46.53], [0.03, 5.44, 44.32], [9.14, 8.46, 44.35], [9.13, 8.47, 42.15], [1.04, 7.46, 42.15], [8.12, 6.44, 42.15], [0.03, 5.43, 39.94], [9.13, 8.47, 39.94], [9.13, 8.47, 37.73], [1.04, 7.46, 37.73], [8.12, 6.44, 37.73], [0.03, 5.43, 35.52], [9.13, 8.47, 35.52], [9.13, 8.47, 33.32], [1.04, 7.46, 33.32], [8.12, 6.44, 33.32], [0.05, 5.41, 31.19], [9.26, 8.74, 31.09], [9.17, 8.43, 28.88], [1.13, 7.56, 28.93], [8.19, 6.51, 29.5], [4.08, 3.41, 48.5], [3.07, 6.44, 48.76], [3.06, 6.45, 46.57], [5.09, 5.44, 46.53], [2.05, 4.43, 46.53], [4.08, 3.42, 44.32], [3.07, 6.44, 44.35], [3.07, 6.44, 42.15], [5.09, 5.43, 42.15], [2.06, 4.42, 42.15], [4.08, 3.41, 39.94], [3.07, 6.44, 39.94], [3.07, 6.44, 37.73], [5.09, 5.43, 37.73], [2.06, 4.42, 37.73], [4.08, 3.41, 35.52], [3.07, 6.44, 35.52], [3.07, 6.44, 33.32], [5.09, 5.43, 33.32], [2.06, 4.42, 33.32], [4.09, 3.44, 31.24], [3.16, 6.65, 31.11], [2.96, 6.27, 28.96], [5.13, 5.54, 29.07], [2.02, 4.32, 29.51], [6.11, 7.46, 48.5], [5.09, 0.37, 48.76], [5.09, 0.38, 46.57], [7.12, 9.48, 46.53], [4.08, 8.47, 46.53], [6.1, 7.46, 44.32], [5.1, 0.37, 44.35], [5.09, 0.38, 42.15], [7.11, 9.48, 42.15], [4.08, 8.47, 42.15], [6.1, 7.46, 39.94], [5.09, 0.38, 39.94], [5.09, 0.38, 37.73], [7.11, 9.48, 37.73], [4.08, 8.47, 37.73], [6.1, 7.46, 35.52], [5.09, 0.38, 35.52], [5.09, 0.38, 33.32], [7.11, 9.48, 33.32], [4.08, 8.47, 33.32], [6.06, 7.45, 31.16], [5.05, 0.42, 31.11], [5.1, 0.43, 28.98], [7.06, 9.48, 29.03], [4.23, 8.41, 28.39], [2.06, 9.48, 48.5], [1.05, 2.4, 48.76], [1.04, 2.4, 46.57], [3.07, 1.39, 46.53], [0.03, 0.38, 46.53], [2.05, 9.48, 44.32], [1.05, 2.4, 44.35], [1.04, 2.4, 42.15], [3.07, 1.39, 42.15], [0.03, 0.38, 42.15], [2.06, 9.48, 39.94], [1.04, 2.4, 39.94], [1.04, 2.4, 37.73], [3.07, 1.39, 37.73], [0.03, 0.38, 37.73], [2.06, 9.48, 35.52], [1.04, 2.4, 35.52], [1.04, 2.4, 33.32], [3.07, 1.39, 33.32], [0.03, 0.38, 33.32], [1.95, 9.48, 31.17], [0.97, 2.1, 31.06], [0.97, 2.44, 28.81], [2.95, 1.11, 28.98], [10.07, 0.4, 28.44]], "relaxed_positions_A": [[8.97, 1.0, 7.24], [1.14, 9.11, 7.24], [8.58, 6.89, 8.46], [1.54, 3.21, 8.46], [6.22, 2.24, 8.14], [3.9, 7.87, 8.14], [0.0, 10.11, 8.08], [3.36, 2.31, 8.65], [6.75, 7.79, 8.64], [1.97, 7.25, 8.07], [8.15, 2.86, 8.08], [9.19, 9.02, 9.15], [0.92, 1.1, 9.15], [2.46, 5.1, 9.31], [7.65, 5.0, 9.31], [3.31, 10.02, 9.77], [6.8, 0.09, 9.77], [4.95, 3.21, 9.72], [5.17, 6.89, 9.72], [1.92, 8.06, 10.05], [8.2, 2.05, 10.06], [9.6, 6.61, 10.39], [0.51, 3.51, 10.39], [4.98, 8.79, 10.64], [5.13, 1.32, 10.64], [6.86, 6.84, 11.35], [3.25, 3.27, 11.35], [9.95, 1.7, 11.32], [0.16, 8.41, 11.32], [8.11, 5.15, 11.37], [2.0, 4.96, 11.37], [7.62, 9.94, 11.72], [2.49, 0.17, 11.72], [3.97, 6.05, 12.13], [6.15, 4.06, 12.13], [3.29, 1.82, 12.97], [6.83, 8.29, 12.97], [1.35, 7.56, 13.0], [8.76, 2.56, 13.0], [5.06, 5.06, 13.12], [8.76, 7.56, 13.25], [1.35, 2.56, 13.25], [6.83, 1.82, 13.27], [3.29, 8.29, 13.27], [4.03, 4.03, 14.15], [6.08, 6.08, 14.15], [7.61, 0.12, 14.47], [2.5, 9.99, 14.47], [8.29, 4.9, 14.89], [1.82, 5.21, 14.89], [9.96, 8.34, 14.95], [0.15, 1.77, 14.95], [7.04, 3.08, 15.1], [3.08, 7.04, 15.1], [4.93, 1.35, 15.62], [5.18, 8.76, 15.62], [9.99, 3.71, 15.68], [0.12, 6.4, 15.68], [1.98, 1.98, 16.2], [8.13, 8.13, 16.2], [4.9, 6.83, 16.35], [5.21, 3.29, 16.35], [3.23, 0.15, 16.41], [6.88, 9.96, 16.41], [2.56, 4.93, 16.83], [7.56, 5.18, 16.83], [9.09, 1.02, 17.16], [1.02, 9.09, 17.16], [8.34, 6.88, 18.03], [1.77, 3.23, 18.03], [6.4, 2.5, 18.06], [3.71, 7.61, 18.06], [0.0, 0.0, 18.18], [3.71, 2.5, 18.3], [6.4, 7.61, 18.3], [1.77, 6.88, 18.33], [8.34, 3.23, 18.33], [9.09, 9.09, 19.2], [1.02, 1.02, 19.2], [2.56, 5.18, 19.53], [7.56, 4.93, 19.53], [3.23, 9.96, 19.95], [6.88, 0.15, 19.95], [4.9, 3.29, 20.0], [5.21, 6.83, 20.0], [1.98, 8.13, 20.16], [8.13, 1.98, 20.16], [9.99, 6.4, 20.68], [0.12, 3.71, 20.68], [4.93, 8.76, 20.74], [5.18, 1.35, 20.74], [7.04, 7.04, 21.26], [3.08, 3.08, 21.26], [9.96, 1.77, 21.41], [0.15, 8.34, 21.41], [8.29, 5.21, 21.46], [1.82, 4.9, 21.46], [7.67, 9.96, 21.83], [2.47, 0.16, 21.85], [3.99, 5.98, 22.26], [6.12, 4.05, 22.29], [3.27, 1.76, 23.09], [6.84, 8.36, 23.1], [1.36, 7.56, 23.07], [8.76, 2.6, 23.09], [5.03, 5.02, 23.29], [8.73, 7.53, 23.47], [1.35, 2.54, 23.44], [6.86, 1.81, 23.29], [3.28, 8.29, 23.37], [4.14, 3.93, 24.38], [5.92, 6.14, 24.35], [7.74, 0.08, 24.4], [2.6, 10.07, 24.52], [8.21, 4.7, 25.21], [2.0, 5.22, 25.28], [9.94, 8.16, 25.12], [0.21, 1.77, 25.1], [6.85, 2.8, 25.23], [3.17, 7.12, 25.19], [4.69, 1.1, 26.63], [5.61, 8.74, 25.56], [9.8, 3.54, 26.01], [0.09, 6.24, 25.8], [1.85, 1.94, 26.46], [8.38, 8.34, 26.58], [5.13, 6.82, 26.34], [5.09, 3.3, 26.51], [2.84, 0.09, 26.66], [7.07, 10.01, 26.39], [3.19, 5.13, 26.94], [6.89, 4.96, 26.81], [8.13, 1.39, 48.48], [7.11, 4.42, 48.74], [7.11, 4.43, 46.55], [9.13, 3.42, 46.51], [6.09, 2.4, 46.51], [8.12, 1.39, 44.29], [7.11, 4.42, 44.33], [7.11, 4.42, 42.13], [9.13, 3.41, 42.13], [6.1, 2.4, 42.13], [8.12, 1.39, 39.92], [7.11, 4.42, 39.92], [7.11, 4.42, 37.71], [9.13, 3.41, 37.71], [6.1, 2.4, 37.71], [8.12, 1.39, 35.5], [7.11, 4.42, 35.5], [7.11, 4.42, 33.29], [9.13, 3.41, 33.29], [6.1, 2.4, 33.29], [8.24, 1.4, 31.14], [6.91, 4.21, 31.14], [7.25, 4.58, 29.02], [9.13, 3.41, 29.26], [6.01, 2.55, 28.66], [0.04, 5.44, 48.48], [9.13, 8.47, 48.74], [9.13, 8.47, 46.55], [1.04, 7.46, 46.51], [8.12, 6.45, 46.51], [0.03, 5.44, 44.29], [9.14, 8.47, 44.33], [9.13, 8.47, 42.13], [1.04, 7.46, 42.13], [8.12, 6.45, 42.13], [0.03, 5.43, 39.92], [9.13, 8.47, 39.92], [9.13, 8.47, 37.71], [1.04, 7.46, 37.71], [8.12, 6.45, 37.71], [0.03, 5.43, 35.5], [9.13, 8.47, 35.5], [9.13, 8.47, 33.29], [1.04, 7.46, 33.29], [8.12, 6.45, 33.29], [0.05, 5.41, 31.18], [9.27, 8.75, 31.07], [9.17, 8.42, 28.87], [1.13, 7.55, 28.96], [8.19, 6.51, 29.5], [4.08, 3.42, 48.48], [3.07, 6.44, 48.74], [3.06, 6.45, 46.55], [5.09, 5.44, 46.51], [2.05, 4.43, 46.51], [4.07, 3.42, 44.29], [3.07, 6.44, 44.33], [3.06, 6.45, 42.13], [5.09, 5.43, 42.13], [2.05, 4.42, 42.13], [4.08, 3.41, 39.92], [3.06, 6.45, 39.92], [3.06, 6.45, 37.71], [5.09, 5.43, 37.71], [2.05, 4.42, 37.71], [4.08, 3.41, 35.5], [3.06, 6.45, 35.5], [3.06, 6.45, 33.29], [5.09, 5.43, 33.29], [2.05, 4.42, 33.29], [4.1, 3.44, 31.2], [3.16, 6.66, 31.1], [2.96, 6.26, 28.95], [5.13, 5.51, 29.08], [2.01, 4.32, 29.52], [6.1, 7.46, 48.48], [5.09, 0.38, 48.74], [5.08, 0.38, 46.55], [7.11, 9.49, 46.51], [4.07, 8.47, 46.51], [6.09, 7.46, 44.29], [5.09, 0.38, 44.33], [5.09, 0.38, 42.13], [7.11, 9.48, 42.13], [4.08, 8.47, 42.13], [6.1, 7.46, 39.92], [5.09, 0.38, 39.92], [5.09, 0.38, 37.71], [7.11, 9.48, 37.71], [4.08, 8.47, 37.71], [6.1, 7.46, 35.5], [5.09, 0.38, 35.5], [5.09, 0.38, 33.29], [7.11, 9.48, 33.29], [4.08, 8.47, 33.29], [6.05, 7.45, 31.13], [5.05, 0.42, 31.1], [5.11, 0.44, 28.97], [7.07, 9.48, 29.04], [4.24, 8.41, 28.4], [2.06, 9.48, 48.48], [1.04, 2.4, 48.74], [1.04, 2.4, 46.55], [3.07, 1.4, 46.51], [0.03, 0.38, 46.51], [2.05, 9.48, 44.29], [1.05, 2.4, 44.33], [1.04, 2.4, 42.13], [3.06, 1.39, 42.13], [0.03, 0.38, 42.13], [2.05, 9.48, 39.92], [1.04, 2.4, 39.92], [1.04, 2.4, 37.71], [3.06, 1.39, 37.71], [0.03, 0.38, 37.71], [2.05, 9.48, 35.5], [1.04, 2.4, 35.5], [1.04, 2.4, 33.29], [3.06, 1.39, 33.29], [0.03, 0.38, 33.29], [1.96, 9.48, 31.15], [0.97, 2.1, 31.05], [0.98, 2.44, 28.8], [2.97, 1.13, 28.98], [10.09, 0.39, 28.39]], "largest_force_eV_per_A": 0.036}, "notes_on_the_results": {"warnings": ["Alone, the slab of Bi₁₂GeO₂₀ has rearranged, moving an atom of O by 2.0 Å. Its bare levels are that slab's, and the work is measured against it.", "The method joins the film to the table's slab again only where under 0.5 J/m² of work is left, so this joined cell is the search's own, and may not be the lowest. A lower one would have a higher work, and could have another line-up and dipole.", "The comparison with measurements had each search's own bare slabs and joined cell, so it doesn't test a work that is found this way.", "The comparison with measurements had no search of the whole zone, and took every spin–orbit shift from r²SCAN, so it doesn't test how the edges of Bi₁₂GeO₂₀ are found here."]}, "run_times": ["structure search with the learned potential PET-MAD and D3 (257 atoms): 1,690 s on 16 vCPUs (AMD EPYC).", "r²SCAN+rVV10 potentials and edges of a bulk crystal in our DFT code, 2 runs (5 to 33 atoms): 3 to 10 s each on 16 vCPUs (AMD EPYC).", "HSE06 band edges of a bulk crystal in our DFT code (33 atoms): 19 s on 60 vCPUs (AMD EPYC).", "HSE06 band edges of a bulk crystal in our DFT code (5 atoms): 7 s on 16 vCPUs (Intel Xeon).", "r²SCAN+rVV10 relaxation of a slab in our DFT code, 7 runs (125 to 257 atoms): 106 to 1,564 s each on 16 vCPUs (AMD EPYC, Intel Xeon).", "r²SCAN+rVV10 single point of a slab in our DFT code, 7 runs (125 to 257 atoms): 71 to 528 s each on 16 vCPUs (AMD EPYC, Intel Xeon).", "r²SCAN+rVV10 single point of the table's slab in our DFT code (132 atoms): 62 s on 16 vCPUs (Intel Xeon).", "HSE06 band edges of Bi₁₂GeO₂₀, at listed points and over the zone, in our DFT code (33 atoms): 41 s on 16 vCPUs (AMD EPYC).", "HSE06 band edges of Bi₁₂GeO₂₀ over the zone, without and with spin–orbit coupling, each started from r²SCAN, in our DFT code (33 atoms): 782 s on 16 vCPUs (Intel Xeon).", "HSE06 band edges of RbCaF₃, at listed points and over the zone, in our DFT code (5 atoms): 22 s on 16 vCPUs (Intel Xeon)."]}